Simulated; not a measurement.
{"property": "local vibrational modes of a defect", "host": "polar orthorhombic HfO₂", "formula": "HfO2", "defect": "a vacancy of O paired with an interstitial H", "symbol": "v_O–H_i", "charge": "+1", "space_group_of_the_host": "Pca2_1", "series": ["Local modes of an interstitial H paired with another defect, in polar orthorhombic HfO₂", "Local modes of v_O–H_i in polar orthorhombic HfO₂, by charge", "Local modes of v_O–H_i(+1) across hosts"], "method": "Every value is calculated by DFT, and not measured, in the plane-wave PAW program VASP 6.6.1, and is in the meta-GGA r²SCAN unless it's under another method's name. The cell has 96 sites, on the lattice of r²SCAN in our DFT code, with one mean-value k-point, a cutoff of 500 eV and the PAW files H_GW, Hf_sv_GW and O_GW_new. Its charge has a uniform background, and its forces no correction for that. Each run began with a rough one in PBEsol, from neutral atoms, whose mismatch in charge can set off a BRMIX warning there. The form and spin that it starts from were the lowest at this charge in HSE06, in a search of many sites, shapes and spins in our DFT code, on an earlier build, in which this charge is stable for some Fermi levels. That leaves out states whose carrier spreads into the host's bands. Such a search misses a lower form in about 4% of cases. r²SCAN relaxed that start, and moved the light atom (H#1) by ±0.02 Å along three axes. The other force constants began as the perfect supercell's in r²SCAN, with guessed springs for new bonds. Those that a local mode needs were then calculated, by further moves along it, until at least 95% of it lay along calculated moves. That analysis is by our own code. To compare methods, the screened hybrid HSE06 and the GGAs PBEsol and RPBE were each set to relax the defect in that cell, and to move it there along the highest of those modes, up to three (only the highest of a degenerate set), allowing for a small change in their shape. All keep that one lattice. Each method's own would change its values. There is no dispersion term, spin–orbit coupling, temperature or zero-point expansion of the lattice.", "lab_check": "For modes of H, r²SCAN passed a check against 43 measured lines, mostly stretches, in Si, Ge, III–V and II–VI compounds and oxides. Taking the anharmonic fundamental where one is given, it was 3.3% off on average and 12% at worst, and its changes between defects in one host were 15% off, with the right sign in all 61 that were over 3%. Ten of those stretches have only a harmonic value, which was 5% too high on average. With the same anharmonic shifts, HSE06 was about 4% off (mostly too high), PBEsol 6% (mostly too low) and RPBE 3%. Over both H and heavier atoms, 45 isotope shifts were 4.6% off. Most of the measured lines were read in abstracts, reviews and tables, and no mode in a gap of the host's bands was among them.", "known_error": "In 95 defects in oxides, nitrides and other crystals with wide gaps, a cell of about twice this size changed local modes by 0.5% on average and 2.6% at most, but for one that relaxed otherwise. A 2×2×2 k-mesh changed those of about 120 defects by 0.2% on average and 3% at most. Harder PAW files at 950 eV changed 115 defects' modes by 0.5% on average and 7% at most. Moving every atom changed three defects' by at most 0.2%. A mode near a band's edge can count as local in one cell and not in another, and one can be missed if it's weakly localised, above all in a gap, or if it lies mostly on a displaced neighbour. Under 1,000 cm⁻¹ HSE06's values, which come from its forces, are now and then rough. ", "definitions": "A local mode here lies outside the perfect crystal's phonon bands (over 1% above their top, or in a gap and 2.5% clear of them), and has at least 30% of its kinetic energy on the light atoms and their neighbours. The defect's other atoms may have modes of their own, which are given apart, and only where they were calculated and lie over 2% above the bands. The point group is that of the atoms within about 3 Å of the defect, to 0.05 Å. Modes that it makes degenerate are given as one, at their mean, since the cell's shape and its k-points can split them, and can lower the point group too. Wavenumbers are harmonic unless they're called anharmonic, and are for each element's commonest isotope. Whether a mode shows in infrared absorption or Raman scattering isn't calculated. A light atom's force constants and own wavenumbers are with every other atom held, along its three principal axes, and aren't lines of a spectrum. Its quartiles are those of the wavenumbers among which its kinetic energy along that axis is shared once all atoms move. Inside the host's bands these are rough, since they rest mostly on the perfect crystal's force constants, and are no sharp lines. A small v is a vacancy.", "notes": ["In the search the H simply filled the vacancy's site, so this is substitutional H."], "structure_in_r²SCAN": {"shape": "One H lies on a 3-fold site of O, with 3 Hf at 2.10 to 2.26 Å and 1 O at 2.44 Å.", "point_group": "C1", "atoms_Å": {"H#1": "0.000 0.000 0.000", "Hf#2": "-0.895 1.749 0.743", "Hf#3": "-0.535 -1.068 -1.886", "Hf#4": "1.849 -1.059 0.757", "O#5": "0.725 -2.268 -0.548", "O#6": "-2.537 0.658 0.000"}, "largest_force_left_eV/Å": 0.008}, "electrons_in_r²SCAN": {"net_spin_μB": 0, "least_gap_within_one_spin_at_the_k_point_eV": 4.91, "energies_of_other_net_spins_above_it_unrelaxed_eV": {"2 μB": 4.89}}, "top_of_the_host's_phonon_bands_in_r²SCAN": "786 cm⁻¹, from the force constants of a perfect cell of 144 sites. Those lack the long-range field of the longest longitudinal optical waves, which may lie higher, or in a gap. Without that field a gap among the optical bands can also close, and a mode in it then isn't listed.", "local_modes": [{"r²SCAN_wavenumber_cm⁻¹": 1311, "degeneracy": 1, "lies": "67% above the host's phonon bands", "shares_of_its_kinetic_energy": {"H#1": 0.98}, "moves_for_a_longest_of_1": {"H#1": "-0.45 0.84 0.31"}, "changes_of_bonds_with_those_moves": {"H#1–Hf#2": -1.0, "H#1–Hf#3": 0.55, "H#1–Hf#4": 0.66, "H#1–O#5": 1.0, "H#1–O#6": -0.65}, "isotopes_in_r²SCAN": [{"change": "D in place of H at H#1", "wavenumber_cm⁻¹": 941, "shift_cm⁻¹": -369.4, "ratio_of_H's_to_D's": 1.392}], "by_method_cm⁻¹": {"r²SCAN": 1311, "HSE06": 1308, "PBEsol": 1273, "RPBE": 1326, "r²SCAN on a shifted 2×2×2 k-mesh": 1314}, "methods'_range_as_%_of_their_mean": 4.1}, {"r²SCAN_wavenumber_cm⁻¹": 981, "degeneracy": 1, "lies": "25% above the host's phonon bands", "shares_of_its_kinetic_energy": {"H#1": 0.93}, "moves_for_a_longest_of_1": {"H#1": "0.81 0.23 0.54"}, "changes_of_bonds_with_those_moves": {"H#1–Hf#3": 0.76, "H#1–Hf#4": -0.73, "H#1–O#5": 0.1, "H#1–O#6": 0.74}, "isotopes_in_r²SCAN": [{"change": "D in place of H at H#1", "no_value": "It then mixes with other modes, or no longer counts as local."}], "by_method_cm⁻¹": {"r²SCAN": 981, "HSE06": 987, "PBEsol": 954, "RPBE": 984, "r²SCAN on a shifted 2×2×2 k-mesh": 984}, "methods'_range_as_%_of_their_mean": 3.4}, {"r²SCAN_wavenumber_cm⁻¹": 821, "degeneracy": 1, "lies": "4% above the host's phonon bands, but so near them that the longest longitudinal optical waves, which the cell lacks, may reach it", "shares_of_its_kinetic_energy": {"H#1": 0.86}, "moves_for_a_longest_of_1": {"H#1": "0.43 0.50 -0.75"}, "changes_of_bonds_with_those_moves": {"H#1–Hf#3": -0.29, "H#1–Hf#4": 0.14, "H#1–O#5": 0.19, "H#1–O#6": 0.3}, "isotopes_in_r²SCAN": [{"change": "D in place of H at H#1", "no_value": "It then mixes with other modes, or no longer counts as local."}], "by_method_cm⁻¹": {"r²SCAN": 821, "HSE06": 809, "PBEsol": 767, "RPBE": 794, "r²SCAN on a shifted 2×2×2 k-mesh": 825}, "methods'_range_as_%_of_their_mean": 6.8}], "light_atoms_in_r²SCAN": [{"atom": "H#1", "neighbours_Å": {"Hf#2": 2.1, "Hf#3": 2.233, "Hf#4": 2.261, "O#5": 2.444, "O#6": 2.621}, "principal_axes": [{"axis": "-0.45 0.84 0.31", "force_constant_eV/Å²": 6.24, "own_wavenumber_cm⁻¹": 1298, "quartiles_cm⁻¹": [1310, 1310, 1310]}, {"axis": "0.82 0.25 0.51", "force_constant_eV/Å²": 3.41, "own_wavenumber_cm⁻¹": 959, "quartiles_cm⁻¹": [980, 980, 980]}, {"axis": "-0.35 -0.48 0.80", "force_constant_eV/Å²": 2.33, "own_wavenumber_cm⁻¹": 794, "quartiles_cm⁻¹": [820, 820, 820]}], "harmonic_zero_point_energy_saved_by_D_meV": 55}], "bonds_by_method_Å": {"H#1–Hf#2": {"r²SCAN": 2.1, "HSE06": 2.105, "PBEsol": 2.113, "RPBE": 2.094, "r²SCAN on a shifted 2×2×2 k-mesh": 2.101}}, "host_crystal": {"primitive_cell_Å": ["0.0000 5.0301 0.0000", "0.0000 0.0000 5.0588", "5.2461 0.0000 0.0000"], "supercell_matrices": {"96 sites": [[0, 0, 2], [1, 2, 0], [-2, 0, 1]]}}, "run_times": ["r²SCAN relaxation, force constants and local modes, in VASP, in the small cell (96 atoms): 2,563 s on 16 vCPUs (Intel Xeon).", "HSE06 relaxation and displacements, in VASP, in the small cell (96 atoms): 6,019 s on 32 vCPUs (AMD EPYC).", "PBEsol relaxation and displacements, in VASP, in the small cell (96 atoms): 903 s on 16 vCPUs (AMD EPYC).", "RPBE relaxation and displacements, in VASP, in the small cell (96 atoms): 1,745 s on 16 vCPUs (AMD EPYC).", "r²SCAN relaxation and displacements, in VASP, in the small cell, on a 2×2×2 k-mesh (96 atoms): 2,333 s on 32 vCPUs (AMD EPYC).", "r²SCAN single point at another spin, in VASP, in the small cell (96 atoms): 307 s on 32 vCPUs (AMD EPYC)."]}